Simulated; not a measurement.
{"series": "N₂ molecules in amorphous In–Zn oxide (In:Zn = 1:1)", "what_changes": "the site", "about": "These values are gathered from the members' own records, and the series may have further members that aren't given here. A pair of members is compared in the methods that have both. The methods disagree on it if two put it in opposite orders, each by more than any stated margin, and it's otherwise too close to tell if one is within that margin. Signs are counted likewise. A percentage is null where the mean size is within the margin. Agreement between methods doesn't show that they're right.", "quantities": [{"quantity": "the barrier of the lowest hop found at charge 0 (N₂ moves to another place), in eV", "methods_and_checks": ["Plane-wave PAW DFT in our DFT code, in periodic amorphous cells of about 72 metal atoms that a learned potential quenched and r²SCAN relaxed. r²SCAN found the structures, and the hybrids are single points there. DD-PBE0 has 1/ε∞ of exact exchange, and HISS is a double range-separated hybrid. Each site is an O that was chosen beside its cell's widest void. \"HSE06, relaxed\" is no single point, but has each structure converged again in HSE06. At each charge DFT relaxed starting structures about the site. Where a first round of those gave a form of the wanted sort, with an even number of electrons, a learned potential proposed more. The lowest form of that sort was taken, which needn't be the lowest in the cell. Where hops were searched, it then settled, step by step, into any lower minimum that it reaches with its charge kept, either over less than 0.2 eV or, if that minimum is no hop away, by a way no higher than its lowest hop. The film wasn't annealed about it. Only whole, neutral N₂ was searched. The first starts lay within about 3.5 Å of the chosen O, and were followed wherever they relaxed to. No dispersion correction was added, which would lower a molecule's energy in the film. Its turning and rattling are treated as harmonic vibrations, which is crude in a wide void. A hop moves the defect by over 1.5 Å, or changes which anions are bonded to each other. It keeps its charge all the way, and in r²SCAN has a barrier back of at least 0.15 eV. Ways on which the charge leaves for a band weren't aimed at, and don't count. A hop may only cross the void that it's in, and leaving that can take several times as much, so the lowest doesn't show how mobile it is. It starts beside its cell's widest void, so the barriers to leaving that are probably higher than those between narrower places. A hop's barrier is r²SCAN's highest saddle over the start, with no zero-point energy or correction for images. Where it has several, those within 0.1 eV of that one were tested too, and some lower ones, as where its prefactor is large. Its rate adds the waiting time over any of them that lengthens the wait by a quarter or more in some method. An untested one may still be the slowest. A rate is along that one way, and counts no time in any minimum but the start. A hop's end may fall further. A single hop may be undone, so these aren't the activation energies of diffusion. A hop is a site's lowest of its sort in r²SCAN, even where the defect would sooner ionise. A site has no value where none of that sort was converged, and may have none where its search suggests a lower one, so those that have one needn't be typical. Nor has it one in a method in which the hop is shallow, with a filled level at its start or a counted saddle over the conduction edge or within 0.3 eV of it. Of a site's hops that end with the same sort of bonds among anions, only the lowest counts, and none does where a lower way was left unjoined. At 14 sites of seven such defects in two compositions, r²SCAN's search was repeated with about twice the starts and paths. Two, of F and Cl in an O's place, found lower starts and hadn't ended. Of the others' 14 lowest barriers, eight stayed within 0.05 eV, and six fell, by 3 to 23%, so a lower hop is often missed. Converged again in cells four times as large, in r²SCAN at the lower cutoff, 13 barriers moved by 0.06 eV (root mean square; 4% of their mean), and one of them by about 20%. Another, which moves 26 atoms, didn't converge there. At the same structures, 94 r²SCAN barriers, none of them O₂'s, differed in VASP by 0.05 eV (root mean square; 4% of their mean), and the oxide ion's by 9%. Against the RPA at the same structures, 131 barriers of F, Cl, N₂ and the oxide ion differed by 8% in r²SCAN, 4% in HSE06, 5% in DD-PBE0 and 14% in HISS (root mean squares, over their mean of 1.3 eV). These defects' prefactors weren't tested, and nor was the harmonic approximation. We know of no measured barrier or rate that is surely this defect's, so these values are unchecked."], "members": [{"member": "cell 1, site 152", "r²SCAN": 1.14, "HSE06": 1.12, "DD-PBE0": 1.12, "HISS": 1.17, "HSE06, relaxed": 1.1}, {"member": "cell 2, site 124", "r²SCAN": 2.9, "HSE06": 2.95, "DD-PBE0": 2.95, "HISS": 3.03, "HSE06, relaxed": 2.94}, {"member": "cell 3, site 82", "note": "It starts from a lower form than the first search's, into which it settled.", "r²SCAN": 1.31, "HSE06": 1.15, "DD-PBE0": 1.15, "HISS": 1.01}, {"member": "cell 4, site 96", "r²SCAN": 0.71, "HSE06": 0.49, "DD-PBE0": 0.49, "HISS": 0.35, "HSE06, relaxed": 0.52}, {"member": "cell 5, site 143", "r²SCAN": 2.15, "HSE06": 2.1, "DD-PBE0": 2.11, "HISS": 2.18, "HSE06, relaxed": 2.1}, {"member": "cell 6, site 138", "r²SCAN": 1.64, "HSE06": 1.79, "DD-PBE0": 1.79, "HISS": 1.98, "HSE06, relaxed": 1.77}, {"member": "cell 7, site 111", "r²SCAN": 1.3, "HSE06": 1.27, "DD-PBE0": 1.27, "HISS": 1.21, "HSE06, relaxed": 1.3}], "agreement": {"margin": 0.05, "all methods": {"on_each_member's_sign": {"agree": 7, "disagree": 0}, "on_each_pair's_order": {"agree": 18, "disagree": 1, "too_close_to_tell": 2}}, "HSE06 against r²SCAN": {"on_each_member's_sign": {"agree": 7, "disagree": 0}, "on_each_pair's_order": {"agree": 19, "disagree": 0, "too_close_to_tell": 2}, "mean_difference": -0.04, "mean_absolute_difference_as_percent_of_the_mean_size": 6.1, "mean_absolute_difference_in_changes_between_members_as_percent_of_their_mean_size": 17.5}, "DD-PBE0 against r²SCAN": {"on_each_member's_sign": {"agree": 7, "disagree": 0}, "on_each_pair's_order": {"agree": 19, "disagree": 0, "too_close_to_tell": 2}, "mean_difference": -0.0386, "mean_absolute_difference_as_percent_of_the_mean_size": 6.0, "mean_absolute_difference_in_changes_between_members_as_percent_of_their_mean_size": 17.4}, "HISS against r²SCAN": {"on_each_member's_sign": {"agree": 7, "disagree": 0}, "on_each_pair's_order": {"agree": 18, "disagree": 1, "too_close_to_tell": 2}, "mean_difference": -0.0314, "mean_absolute_difference_as_percent_of_the_mean_size": 11.5, "mean_absolute_difference_in_changes_between_members_as_percent_of_their_mean_size": 34.5}, "HSE06, relaxed against r²SCAN": {"on_each_member's_sign": {"agree": 6, "disagree": 0}, "on_each_pair's_order": {"agree": 15, "disagree": 0}, "mean_difference": -0.0183, "mean_absolute_difference_as_percent_of_the_mean_size": 4.6, "mean_absolute_difference_in_changes_between_members_as_percent_of_their_mean_size": 13.3}}}, {"quantity": "the formation energy at charge 0, in eV", "methods_and_checks": ["Plane-wave PAW DFT in our DFT code, in periodic amorphous cells of about 72 metal atoms that a learned potential quenched and r²SCAN relaxed. r²SCAN found the structures, and the hybrids are single points there. DD-PBE0 has 1/ε∞ of exact exchange, and HISS is a double range-separated hybrid. Each site is an O that was chosen beside its cell's widest void. \"HSE06, relaxed\" is no single point, but has each structure converged again in HSE06. At each charge DFT relaxed starting structures about the site. Where a first round of those gave a form of the wanted sort, with an even number of electrons, a learned potential proposed more. The lowest form of that sort was taken, which needn't be the lowest in the cell. Where hops were searched, it then settled, step by step, into any lower minimum that it reaches with its charge kept, either over less than 0.2 eV or, if that minimum is no hop away, by a way no higher than its lowest hop. The film wasn't annealed about it. Only whole, neutral N₂ was searched. The first starts lay within about 3.5 Å of the chosen O, and were followed wherever they relaxed to. No dispersion correction was added, which would lower a molecule's energy in the film. Its turning and rattling are treated as harmonic vibrations, which is crude in a wide void. A formation energy counts from the free molecule at rest. A site that has no such form, as one that traps nothing, has no value. At 30 sites of ten such defects in three compositions, r²SCAN's search was repeated with up to twice the starts and other random shakes. Of their 55 forms, 51 kept their energy within 0.05 eV. The other four differed by 0.3 to 0.5 eV (20 to 35% of r²SCAN's mean gap), two each way, so a search can miss a lower form. In cells four times as large, relaxed again in r²SCAN at the lower cutoff and with no new search, 55 formation energies moved by 0.13 eV, and 39 levels by 0.12 (root mean squares; both about 9% of that gap). Those of charged added O, of two holes and of two trapped electrons moved by up to 0.5. At the same structures, 16 r²SCAN levels differed in VASP by 0.04 eV, and 47 formation energies by 0.08 (root mean squares; 3 and 6% of that gap). No energy or level of this defect in an amorphous film was compared with a measurement, so those and their trends with composition are unchecked."], "members": [{"member": "cell 1, site 152", "r²SCAN": 1.49, "HSE06": 1.95, "DD-PBE0": 1.93, "HISS": 1.89, "HSE06, relaxed": 1.96}, {"member": "cell 2, site 124", "r²SCAN": 0.77, "HSE06": 1.15, "DD-PBE0": 1.14, "HISS": 1.01, "HSE06, relaxed": 1.16}, {"member": "cell 3, site 82", "note": "A form of it settled lower while its hops were searched.", "r²SCAN": 1.7, "HSE06": 2.15, "DD-PBE0": 2.13, "HISS": 1.99, "HSE06, relaxed": 2.14}, {"member": "cell 4, site 96", "r²SCAN": 1.7, "HSE06": 2.21, "DD-PBE0": 2.19, "HISS": 2.17, "HSE06, relaxed": 2.18}, {"member": "cell 5, site 143", "r²SCAN": 0.75, "HSE06": 1.13, "DD-PBE0": 1.11, "HISS": 0.94, "HSE06, relaxed": 1.12}, {"member": "cell 6, site 138", "r²SCAN": 1.32, "HSE06": 1.75, "DD-PBE0": 1.74, "HISS": 1.62, "HSE06, relaxed": 1.75}, {"member": "cell 7, site 111", "r²SCAN": 1.13, "HSE06": 1.54, "DD-PBE0": 1.52, "HISS": 1.38, "HSE06, relaxed": 1.53}], "agreement": {"margin": 0.05, "all methods": {"on_each_member's_sign": {"agree": 7, "disagree": 0}, "on_each_pair's_order": {"agree": 19, "disagree": 0, "too_close_to_tell": 2}}, "HSE06 against r²SCAN": {"on_each_member's_sign": {"agree": 7, "disagree": 0}, "on_each_pair's_order": {"agree": 19, "disagree": 0, "too_close_to_tell": 2}, "mean_difference": 0.431, "mean_absolute_difference_as_percent_of_the_mean_size": 34.1, "mean_absolute_difference_in_changes_between_members_as_percent_of_their_mean_size": 11.6}, "DD-PBE0 against r²SCAN": {"on_each_member's_sign": {"agree": 7, "disagree": 0}, "on_each_pair's_order": {"agree": 19, "disagree": 0, "too_close_to_tell": 2}, "mean_difference": 0.414, "mean_absolute_difference_as_percent_of_the_mean_size": 32.7, "mean_absolute_difference_in_changes_between_members_as_percent_of_their_mean_size": 11.2}, "HISS against r²SCAN": {"on_each_member's_sign": {"agree": 7, "disagree": 0}, "on_each_pair's_order": {"agree": 19, "disagree": 0, "too_close_to_tell": 2}, "mean_difference": 0.306, "mean_absolute_difference_as_percent_of_the_mean_size": 24.2, "mean_absolute_difference_in_changes_between_members_as_percent_of_their_mean_size": 23.9}, "HSE06, relaxed against r²SCAN": {"on_each_member's_sign": {"agree": 7, "disagree": 0}, "on_each_pair's_order": {"agree": 19, "disagree": 0, "too_close_to_tell": 2}, "mean_difference": 0.426, "mean_absolute_difference_as_percent_of_the_mean_size": 33.6, "mean_absolute_difference_in_changes_between_members_as_percent_of_their_mean_size": 10.5}}}]}